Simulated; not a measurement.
{"material": "P6₃/mmc Zr(0001) on I4₁/a SrWO₄(101)", "family": "metals on semiconductors and insulators", "design": {"substrate": "SrWO4", "film": "Zr", "fit": 1}, "method": "One abrupt interface between two stoichiometric slabs in vacuum, at 0 K, with the film strained to the substrate. Each crystal was relaxed beforehand in r²SCAN+rVV10 in VASP. The learned potential PET-MAD ranked its faces and endings, and with D3 chose the arrangement, and but for a ferromagnet set the film's thinning and inner displacements and each slab's far face, which DFT holds as they are. r²SCAN+rVV10 in our DFT code (PAW, 480 eV, dipole correction) relaxed up to 6 Å on each side of the interface, and the same atoms of each slab alone, for up to three pairs of endings. The values are those of the pair with the highest work of separation less what its two cuts cost in the potential. Band edges are those of the unstrained bulk crystals in HSE06, plus any spin–orbit shift from r²SCAN in VASP, lined up by the atoms' potentials in each slab's middle, and followed to the interface along any field there.", "check_against_measurements": {"summary": "The barriers were compared with published measurements on 249 pairs, whatever face was measured and with a pair's two barriers related by its measured gap, and were 0.45 eV off for electrons and 0.53 for holes (root mean square), with the largest misses on wide gaps. Their differences between two substrates under one metal beat predicting none, though for electrons only narrowly without the gaps of over 5 eV, but those between two metals on one substrate didn't: they were 0.44 eV off against 0.38, though 70% of those measured at 0.2 eV or more had the right sign. The works were compared with those of 62 pairs, mostly from liquid drops on ceramics or glass and then raised by 28% (the median by which the solid metals' calculated surface energies exceed their liquids' measured surface tensions), and were 0.76 J/m² too high on average, most of all on nitrides, SiC and diamond, and their differences were worse than predicting none (1.04 against 0.54 J/m²). The dipole is unchecked. Where two metals' barriers were calculated to differ by 0.65 eV or more, the measured difference was typically a third of that, so a ranking of metals is the calculation's, and may not hold in real contacts. The 25 electron barriers that were calculated at 0.6 eV or less, with 1.5 eV or more for holes, were 0.5 eV too low on average. About a fifth of the library was added after this comparison: most of its magnets, ordered alloys and semimetals, every crystal of over 24 atoms, and those with Pr, Nd or a noble gas. Eleven electron barriers with those metals, seven of them Cr's, were then 0.77 eV off, or 0.43 without Cr on BN, which was 2.2 eV too low. Three more were stopped unfinished.", "properties": {"electron barrier": {"bar": "missed, with an error in a change of substrate of 0.63 eV, against a bar of 0.40 and 1.31 for predicting no change", "least_change_taken_as_resolved": "0.65 eV"}, "hole barrier": {"bar": "missed, with an error in a change of substrate of 0.80 eV, against a bar of 0.40 and 1.71 for predicting no change", "least_change_taken_as_resolved": "0.8 eV"}}, "failed": {"a barrier's change between two metals on one substrate": "an error of 0.44 eV, against a bar of 0.40 and 0.38 for predicting no change", "work of separation": "an error in a change of 1.04 J/m², against a bar of 0.45 and 0.54 for predicting no change"}}, "known_limit": "Against measurements of liquid metals on crystals with a gap, this method's works of separation did worse than predicting no change. They are those of ideal, clean faces, and can be many times the measured ones, above all on diamond, SiC and nitrides. Our DFT code often warns that a k-mesh, which is shifted off Γ, lacks the crystal's symmetry. For 107 bulk crystals with that warning, the HSE06 gaps were within 0.1 eV of VASP's. Its effect on the slabs is untested.", "warnings": ["Nothing tests whether the two crystals would react, or whether this interface could be grown. Other faces, endings or oxygen contents can give very different values."], "caution": "Some of these results are doubtful; see the notes after them.", "substrate": {"formula": "SrWO4", "space_group": "I4_1/a", "lattice_lengths_A": [5.406, 5.406, 11.843], "face": "(101)", "cells_in_the_ending": 1, "outer_planes_before_relaxing": "SrO, O at 0.5 Å, O at 0.9 Å, WO at 1.4 Å", "hse06_gap_eV": 5.95, "spin_orbit_coupling_included": true, "bare_ionisation_energy_eV": 6.68, "bare_electron_affinity_eV": 0.73}, "film": {"formula": "Zr", "space_group": "P6_3/mmc", "lattice_lengths_A": [3.236, 3.236, 5.14], "face": "(0001)", "cells_in_the_ending": 1, "outer_planes_before_relaxing": "Zr, Zr at 2.6 Å", "bare_work_function_eV": 4.41}, "fit": "8 cells of Zr(0001) on 2 of SrWO₄(101), with [1-100] along [010], in 70.4 Å² and 136 atoms; the film is strained by +0.6% and −3.6% in the plane and +0.9% along its normal", "values": {"electron_barrier_eV": 0.87, "hole_barrier_eV": 5.08, "work_of_separation_J_per_m2": 1.31, "shortest_distance_across_A": 2.05, "interface_dipole_eV": 2.81}, "standard_errors": {}, "definitions": {"electron_barrier_eV": "The substrate's conduction edge less the Fermi level.", "hole_barrier_eV": "The Fermi level less the substrate's valence edge.", "work_of_separation_J_per_m2": "The energy to part the interface into two relaxed slabs, with the film still strained.", "shortest_distance_across_A": "The shortest distance between an atom of the substrate and one of the film.", "interface_dipole_eV": "How far joining raises the film's levels against the substrate's, from where a common vacuum level puts them."}, "search": ["the learned potential PET-MAD, with D3's dispersion, relaxed 32 placings, and has a work of separation of 1.48 J/m² for this one", "SrWO₄ ends, before relaxing and in one cell of its face, in SrO, O at 0.5 Å, O at 0.9 Å, WO at 1.4 Å", "Zr ends, before relaxing and in one cell of its face, in Zr, Zr at 2.6 Å"], "other_endings": [], "bonding": "shortest distance across 2.05 Å (Zr–O, the film's atom first); contacts within 1.17 times their covalent radii and 0.7 Å of both atoms' shortest: Zr–O 17.1 per nm² at 2.05–2.50 Å, Zr–W 1.4 per nm² at 2.71 Å, Zr–Sr 1.4 per nm² at 3.22 Å", "structure": {"cell_A": [[5.406, 0.0, 0.0], [0.0, 13.018, 0.0], [0.0, 0.0, 44.8]], "symbols": "Sr O O O W O O W O O O Sr Sr O O O W O O W O O O Sr Sr O O O W O O W O O O Sr Sr O O O W O O W O O O Sr Sr O O O W O O W O O O Sr Sr O O O W O O W O O O Sr Sr O O O W O O W O O O Sr Sr O O O W O O W O O O Sr Zr Zr Zr Zr Zr Zr Zr Zr Zr Zr Zr Zr Zr Zr Zr Zr Zr Zr Zr Zr Zr Zr Zr Zr Zr Zr Zr Zr Zr Zr Zr Zr Zr Zr Zr Zr Zr Zr Zr Zr", "substrate_atoms": 96, "positions_from_the_learned_potential_A": [[2.77, 1.38, 7.39], [1.64, 5.99, 7.1], [3.36, 3.72, 7.51], [0.71, 2.72, 8.03], [2.7, 5.18, 8.27], [4.09, 6.29, 8.59], [4.14, 1.23, 9.38], [0.01, 2.46, 9.62], [1.88, 4.8, 9.82], [4.62, 3.89, 10.36], [1.32, 1.89, 10.7], [5.4, 6.25, 10.83], [2.7, 3.59, 12.06], [4.13, 1.47, 12.17], [3.48, 5.98, 12.54], [0.78, 5.08, 12.95], [0.0, 0.9, 13.29], [1.27, 2.12, 13.58], [4.13, 3.49, 14.22], [0.0, 4.71, 14.52], [4.63, 0.53, 14.85], [4.63, 6.14, 15.26], [1.27, 4.14, 15.63], [2.7, 2.02, 15.75], [2.7, 5.83, 16.97], [4.13, 3.72, 17.09], [0.78, 1.71, 17.46], [3.48, 0.82, 17.87], [0.0, 3.14, 18.2], [1.27, 4.36, 18.5], [4.13, 5.74, 19.14], [2.7, 0.45, 19.43], [4.63, 2.77, 19.77], [1.93, 1.88, 20.18], [1.3, 6.4, 20.52], [2.7, 4.3, 20.6], [0.1, 1.64, 21.85], [3.98, 5.72, 22.35], [0.94, 3.84, 22.28], [3.97, 3.28, 23.63], [5.4, 5.05, 23.21], [3.91, 0.57, 23.27], [1.47, 1.27, 23.96], [3.0, 2.02, 24.59], [5.23, 5.12, 25.07], [1.93, 3.39, 25.63], [4.0, 0.87, 25.92], [0.14, 12.1, 24.49], [0.06, 7.89, 7.39], [4.34, 12.5, 7.1], [0.66, 10.23, 7.51], [3.41, 9.23, 8.03], [5.41, 11.69, 8.27], [1.38, 12.8, 8.59], [1.44, 7.74, 9.38], [2.71, 8.97, 9.62], [4.58, 11.31, 9.82], [1.92, 10.4, 10.36], [4.02, 8.4, 10.7], [2.7, 12.76, 10.83], [5.41, 10.1, 12.06], [1.43, 7.98, 12.17], [0.78, 12.49, 12.54], [3.48, 11.59, 12.95], [2.7, 7.41, 13.29], [3.98, 8.63, 13.58], [1.43, 10.0, 14.22], [2.7, 11.22, 14.52], [1.93, 7.03, 14.85], [1.93, 12.65, 15.26], [3.98, 10.64, 15.63], [0.0, 8.53, 15.75], [5.41, 12.34, 16.97], [1.43, 10.23, 17.09], [3.48, 8.22, 17.46], [0.78, 7.33, 17.87], [2.7, 9.65, 18.2], [3.98, 10.87, 18.5], [1.43, 12.24, 19.14], [0.0, 6.96, 19.43], [1.93, 9.28, 19.77], [4.63, 8.38, 20.18], [3.78, 12.82, 20.74], [0.01, 10.7, 20.55], [2.69, 8.12, 21.96], [1.18, 12.28, 22.1], [3.66, 10.63, 22.3], [0.96, 9.52, 23.3], [2.85, 12.12, 22.82], [1.2, 6.36, 23.18], [4.01, 8.08, 24.05], [0.13, 8.76, 24.69], [2.64, 11.77, 24.62], [4.54, 8.72, 26.51], [1.44, 7.85, 25.78], [2.78, 5.85, 24.99], [0.1, 0.65, 37.7], [0.89, 12.03, 35.26], [0.06, 0.65, 32.63], [0.86, 12.07, 30.09], [0.17, 0.64, 27.53], [0.1, 3.9, 37.7], [0.89, 2.27, 35.26], [0.06, 3.9, 32.63], [0.92, 2.4, 29.85], [0.31, 4.03, 26.9], [2.8, 2.28, 37.7], [3.59, 0.64, 35.26], [2.76, 2.27, 32.63], [3.5, 0.56, 29.88], [2.97, 2.39, 27.25], [0.1, 7.16, 37.7], [0.89, 5.52, 35.26], [0.06, 7.15, 32.63], [0.6, 5.51, 30.13], [0.1, 7.07, 27.48], [2.8, 5.53, 37.7], [3.59, 3.9, 35.26], [2.76, 5.53, 32.63], [3.65, 3.65, 30.15], [2.79, 5.5, 28.31], [0.1, 10.41, 37.7], [0.89, 8.78, 35.26], [0.06, 10.41, 32.63], [0.88, 8.72, 29.99], [5.36, 10.43, 27.55], [2.8, 8.78, 37.7], [3.59, 7.15, 35.26], [2.76, 8.78, 32.63], [3.59, 7.43, 30.1], [2.66, 8.77, 27.28], [2.8, 12.04, 37.7], [3.59, 10.41, 35.26], [2.76, 12.04, 32.63], [3.42, 10.52, 29.86], [2.8, 12.16, 26.82]], "relaxed_positions_A": [[2.77, 1.38, 7.39], [1.64, 5.99, 7.1], [3.36, 3.72, 7.51], [0.71, 2.72, 8.03], [2.7, 5.18, 8.27], [4.09, 6.29, 8.59], [4.14, 1.23, 9.38], [0.01, 2.46, 9.62], [1.88, 4.8, 9.82], [4.62, 3.89, 10.36], [1.32, 1.89, 10.7], [5.4, 6.25, 10.83], [2.7, 3.59, 12.06], [4.13, 1.47, 12.17], [3.48, 5.98, 12.54], [0.78, 5.08, 12.95], [0.0, 0.9, 13.29], [1.27, 2.12, 13.58], [4.13, 3.49, 14.22], [0.0, 4.71, 14.52], [4.63, 0.53, 14.85], [4.63, 6.14, 15.26], [1.27, 4.14, 15.63], [2.7, 2.02, 15.75], [2.7, 5.83, 16.97], [4.13, 3.72, 17.09], [0.78, 1.71, 17.46], [3.48, 0.82, 17.87], [0.0, 3.14, 18.2], [1.27, 4.36, 18.5], [4.13, 5.74, 19.14], [2.7, 0.45, 19.43], [4.63, 2.77, 19.77], [1.93, 1.88, 20.18], [1.29, 6.39, 20.5], [2.7, 4.29, 20.67], [0.11, 1.58, 21.86], [3.99, 5.76, 22.27], [0.9, 3.81, 22.32], [3.85, 3.31, 23.55], [5.4, 5.1, 23.18], [3.92, 0.56, 23.29], [1.54, 1.08, 23.91], [3.0, 2.02, 24.57], [5.24, 5.1, 25.02], [1.77, 3.24, 25.58], [4.03, 0.96, 25.94], [0.07, 12.06, 24.57], [0.06, 7.89, 7.39], [4.34, 12.5, 7.1], [0.66, 10.23, 7.51], [3.41, 9.23, 8.03], [5.41, 11.69, 8.27], [1.38, 12.8, 8.59], [1.44, 7.74, 9.38], [2.71, 8.97, 9.62], [4.58, 11.31, 9.82], [1.92, 10.4, 10.36], [4.02, 8.4, 10.7], [2.7, 12.76, 10.83], [5.41, 10.1, 12.06], [1.43, 7.98, 12.17], [0.78, 12.49, 12.54], [3.48, 11.59, 12.95], [2.7, 7.41, 13.29], [3.98, 8.63, 13.58], [1.43, 10.0, 14.22], [2.7, 11.22, 14.52], [1.93, 7.03, 14.85], [1.93, 12.65, 15.26], [3.98, 10.64, 15.63], [0.0, 8.53, 15.75], [5.41, 12.34, 16.97], [1.43, 10.23, 17.09], [3.48, 8.22, 17.46], [0.78, 7.33, 17.87], [2.7, 9.65, 18.2], [3.98, 10.87, 18.5], [1.43, 12.24, 19.14], [0.0, 6.96, 19.43], [1.93, 9.28, 19.77], [4.63, 8.38, 20.18], [3.9, 12.88, 20.62], [-0.02, 10.72, 20.67], [2.71, 8.16, 22.02], [1.14, 12.28, 22.1], [3.57, 10.73, 22.4], [0.88, 9.49, 23.21], [2.71, 12.18, 23.04], [1.21, 6.39, 23.14], [4.0, 7.98, 24.08], [0.12, 8.74, 24.66], [2.62, 11.72, 24.81], [4.61, 8.72, 26.5], [1.48, 7.93, 25.74], [2.76, 5.76, 24.98], [0.2, 0.64, 37.72], [0.99, 12.03, 35.28], [0.16, 0.64, 32.65], [0.96, 12.07, 30.06], [0.06, 0.63, 27.55], [0.2, 3.9, 37.72], [0.99, 2.27, 35.28], [0.16, 3.9, 32.65], [0.98, 2.39, 29.84], [0.25, 4.05, 26.92], [2.91, 2.27, 37.72], [3.7, 0.64, 35.28], [2.86, 2.27, 32.65], [3.55, 0.58, 29.96], [2.87, 2.42, 27.24], [0.2, 7.15, 37.72], [0.99, 5.52, 35.28], [0.16, 7.15, 32.65], [0.7, 5.53, 30.18], [0.13, 7.06, 27.52], [2.91, 5.53, 37.72], [3.7, 3.89, 35.28], [2.86, 5.52, 32.65], [3.69, 3.68, 30.08], [2.79, 5.51, 28.19], [0.2, 10.41, 37.72], [0.99, 8.77, 35.28], [0.16, 10.41, 32.65], [0.91, 8.74, 30.0], [5.41, 10.43, 27.57], [2.91, 8.78, 37.72], [3.7, 7.15, 35.28], [2.86, 8.78, 32.65], [3.62, 7.4, 30.14], [2.71, 8.77, 27.26], [2.91, 12.04, 37.72], [3.7, 10.4, 35.28], [2.86, 12.03, 32.65], [3.5, 10.51, 29.9], [2.73, 12.12, 27.01]], "largest_force_eV_per_A": 0.078}, "notes_on_the_results": {"warnings": ["The interface has rearranged, moving an atom of O in SrWO₄ by 2.4 Å. The work includes that, and another search could end elsewhere."]}, "run_times": ["structure search with the learned potential PET-MAD and D3 (136 atoms): 318 s on 16 vCPUs (AMD EPYC).", "r²SCAN+rVV10 potentials and edges of a bulk crystal in our DFT code (12 atoms): 6 s on 16 vCPUs (AMD EPYC).", "HSE06 band edges of a bulk crystal in our DFT code (12 atoms): 15 s on 16 vCPUs (Intel Xeon).", "r²SCAN+rVV10 relaxation of a slab in our DFT code, 3 runs (40 to 136 atoms): 84 to 590 s each on 16 vCPUs (AMD EPYC).", "r²SCAN+rVV10 single point of a slab in our DFT code (136 atoms): 235 s on 60 vCPUs (AMD EPYC).", "r²SCAN+rVV10 single point of a slab in our DFT code, 2 runs (40 to 96 atoms): 67 to 163 s each on 16 vCPUs (AMD EPYC, Intel Xeon)."]}